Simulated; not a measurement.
{"title": "Ordered monolayers of R–Si(OH)₃ (R = pentafluorophenyl) on β-Si₃N₄(0001) with 6.0 OH and 6.0 NH per nm²", "method": "Plane-wave PAW DFT in VASP 6.6.1, at 0 K with no vibrations. rev-vdW-DF2 relaxed the structures, and r²SCAN+rVV10, optB88-vdW and BEEF-vdW are single points on those. The three vdW-DFs use VASP's recommended PAW datasets at 500 eV, and r²SCAN+rVV10 harder ones at 600 eV. The single points have real-space projectors, a dipole correction and on a metal a finer mesh of k-points than the relaxations. Smearing is Gaussian, of 0.15 eV on a metal and otherwise 0.03, and energies are extrapolated to none. At each density, rigid molecules with extended chains were packed from random starts, the learned potential PET-MAD-S with D3 relaxed and varied the best of those, and DFT relaxed the lowest few. The free molecule is the lowest of up to four conformers, with its chain extended.", "known_errors": "This kind of calculation missed our marks against measured monolayers, each of which was compared at its measured density, or else at the one with the lowest energy per molecule. For 33 layers the change of work function was off by 0.5 to 0.6 eV (69 to 87%, by the functional), mostly too negative, which is about as poor as guessing one value. Only 8 of those were measured from a clean face, and there rev-vdW-DF2 was off by 0.4 eV (56%). The tilts of 22 were off by 23° (109%), mostly too large. The thicknesses of 13 were off by 18%, and the densities of 18 by 19%, both mostly too small. The energies are unchecked. A second, harder search of 55 random layers found a packing over 0.1 eV lower for 3 of them, by up to 0.3 eV (16%). It moved their changes of work function, which depend strongly on the packing, by about 0.14 eV (12%) on average, and by up to 1.6 eV. Finer k-points moved 16 layers' energies by at most 0.02 eV (0.3% on average). The layer is a perfect crystal with at most three molecules in its cell, on a flat face. So small a cell can space the heads unevenly, which overstates a layer's crowding. A real layer has disordered chains, domains and pinholes, and may rebuild the face, as thiolates do on Cu, Ag and Au by binding adatoms. The search started from the stated form of the head, with acidic protons free to move, so another form may be lower. No barrier to forming the layer, or to its falling apart, was calculated. The energies leave out the entropy that a gas loses on binding, and any solvent, so they don't by themselves say which density forms. Its silanols aren't condensed with each other, as a real silane layer's partly are.", "face": {"name": "β-Si₃N₄(0001) with 6.0 OH and 6.0 NH per nm²", "made": "The slab was cut from the bulk crystal, with five atomic planes. Its lowest layers are held at the bulk's places, and their cut bonds are capped with H. Its top was annealed with the learned potential PET-MAD-S 1.6, and r²SCAN+rVV10 then chose among several forms. It keeps the lattice constants of r²SCAN+rVV10, and was relaxed again in each layer's own cell.", "caveat": "The crystal's own narrow channels run straight through the slab, to its held back. Its lowest empty level lies at its back.", "known_error": "The values are for the face as it was prepared, unless a doubt says otherwise."}, "molecule": {"formula": "C₆H₃F₅O₃Si", "smiles": "O[Si](O)(O)c1c(F)c(F)c(F)c(F)c1F", "R": "pentafluorophenyl"}, "equation": "O–H* + R–Si(OH)₃ → O–Si(OH)₂R* + H₂O", "notation": "* marks what is on the face, and a negative energy is downhill from the clean face and the gas. A tilt is from the face's normal, and the thickness runs from the clean face's highest atom to each molecule's highest, both other than H, and is averaged over the cell's molecules. The change of work function is that of the vacuum level over the face, against that under the slab. It leaves out band bending.", "layers": [{"molecules_per_nm²": 4.0, "area_per_molecule_Å²": 25.0, "molecules_in_the_cell": 2, "k_points": "3×3", "energy_per_area_in_rev-vdW-DF2_eV_per_nm²": -2.8, "tilt_of_each_tail_degrees": [44, 12], "thickness_Å": 6.9, "each_molecule's_bonds_to_the_face_Å": ["Si–O 1.62", "Si–O 1.66"], "packings_relaxed_with_the_potential": 80, "DFT's_other_packings_above_it_eV_per_molecule": [0.08, 0.11]}, {"molecules_per_nm²": 2.0, "area_per_molecule_Å²": 50.0, "molecules_in_the_cell": 1, "k_points": "3×3", "energy_per_area_in_rev-vdW-DF2_eV_per_nm²": -1.9, "tilt_of_each_tail_degrees": [58], "thickness_Å": 4.6, "each_molecule's_bonds_to_the_face_Å": ["Si–O 1.63"], "packings_relaxed_with_the_potential": 80, "DFT's_other_packings_above_it_eV_per_molecule": [0.01, 0.05]}], "between_the_densities": {"molecules_per_nm²_with_the_lowest_energy_per_molecule": {"rev-vdW-DF2": 2.0, "r²SCAN+rVV10": 2.0, "optB88-vdW": 2.0, "BEEF-vdW": 2.0}, "one_density_is_within_0.05_eV_of_the_lowest_in_every_method": true, "note": "An added molecule's energy is a small difference between two layers, which magnifies their errors several times."}, "structure_of_one_layer": {"molecules_per_nm²": 4.0, "cell_Å": [[6.579, 3.798, 0.0], [-6.579, 3.798, 0.0], [0.0, 0.0, 36.0]], "atoms_Å": ["Si 1.52 2.21 2.20 held", "H 1.97 1.46 1.00 held", "Si 3.91 4.01 2.20 held", "H 4.33 4.77 1.00 held", "Si 1.15 5.18 2.20 held", "H 0.28 5.16 1.00 held", "N 2.19 3.80 2.20 held", "N -0.20 2.39 2.20 held", "H -0.66 2.73 1.36 held", "N -1.97 6.22 2.20 held", "H -2.03 5.66 1.36 held", "N -4.41 2.78 2.20 held", "H -3.89 3.00 1.36 held", "Si -1.52 5.39 3.65 held", "Si -3.91 3.59 3.65 held", "Si -1.15 2.42 3.65 held", "N -2.19 3.80 3.65 held", "N 0.20 5.20 3.65 held", "N 1.97 1.37 3.65 held", "N 4.41 4.82 3.65 held", "Si 1.51 2.21 5.10", "Si 3.92 4.01 5.12", "Si 1.15 5.18 5.11", "N 2.20 3.80 5.13", "N -0.22 2.39 5.11", "N -1.95 6.22 5.11", "N -4.40 2.79 5.11", "Si -1.51 5.39 6.58", "Si -3.91 3.59 6.57", "Si -1.16 2.41 6.58", "N -2.20 3.79 6.67", "N 0.22 5.17 6.57", "N 1.99 1.39 6.55", "N 4.39 4.81 6.60", "Si 1.54 2.19 8.02", "Si 3.94 4.01 8.08", "Si 1.14 5.15 8.04", "N 2.21 3.79 8.21", "N -0.15 2.37 7.96", "H -0.63 2.40 8.87", "N -1.98 6.26 7.98", "H -2.08 5.67 8.81", "N -4.45 2.74 7.97", "H -3.86 2.89 8.80", "O 1.98 1.45 9.43", "H -4.98 4.36 9.57", "O 4.41 4.74 9.53", "O 0.26 5.20 9.42", "Si -0.37 4.65 10.81", "O -0.33 3.02 10.96", "O -2.00 4.90 10.62", "C 0.29 5.60 12.28", "C 0.68 5.05 13.50", "F 0.56 3.72 13.73", "C 1.25 5.80 14.53", "F 1.61 5.21 15.69", "C 1.49 7.16 14.34", "F 2.07 7.89 15.30", "C 1.13 7.74 13.13", "F 1.41 9.04 12.89", "C 0.52 6.97 12.16", "F 0.13 7.60 11.01", "H 0.53 2.57 11.13", "H -2.46 5.60 11.13", "Si -2.99 1.29 10.93", "O -4.19 0.17 11.01", "O -3.60 2.80 10.77", "C -2.30 1.16 12.71", "C -2.30 -0.06 13.40", "F -2.60 -1.23 12.77", "C -2.02 -0.19 14.76", "F -2.02 -1.41 15.34", "C -1.72 0.94 15.51", "F -1.44 0.84 16.82", "C -1.75 2.19 14.88", "F -1.53 3.30 15.61", "C -2.05 2.27 13.52", "F -2.16 3.54 13.04", "H -4.37 -0.17 10.09", "H -2.98 3.59 10.76"]}, "run_times": ["rev-vdW-DF2 relaxation of a molecule in VASP, with the learned potential PET-MAD-S choosing the steps, 2 runs (18 atoms): 973 to 1,180 s each on 32 vCPUs (AMD EPYC).", "single points of a molecule in VASP, in rev-vdW-DF2, optB88-vdW, BEEF-vdW (18 atoms): 1,552 s on 32 vCPUs (AMD EPYC).", "single points of a molecule in VASP, in r²SCAN+rVV10 (18 atoms): 356 s on 32 vCPUs (AMD EPYC).", "single points of a molecule in VASP, in rev-vdW-DF2, optB88-vdW (18 atoms): 1,046 s on 32 vCPUs (AMD EPYC).", "rev-vdW-DF2 relaxation of a molecule in VASP, with the learned potential PET-MAD-S choosing the steps (3 atoms): 206 s on 8 vCPUs (AMD EPYC).", "single points of a molecule in VASP, in rev-vdW-DF2, optB88-vdW, BEEF-vdW (3 atoms): 410 s on 8 vCPUs (AMD EPYC).", "single points of a molecule in VASP, in r²SCAN+rVV10 (3 atoms): 295 s on 8 vCPUs (AMD EPYC).", "search over packings with the learned potential PET-MAD-S and D3 (80 atoms): 764 s on 32 vCPUs (AMD EPYC).", "rev-vdW-DF2 relaxation in VASP, with the learned potential PET-MAD-S choosing the steps, 6 runs (65 to 80 atoms): 275 to 762 s each on 32 vCPUs (AMD EPYC, Intel Xeon).", "rev-vdW-DF2 relaxation in VASP, with the learned potential PET-MAD-S choosing the steps, 3 runs (50 atoms): 365 to 605 s each on 16 vCPUs (AMD EPYC, Intel Xeon).", "single points in VASP, in rev-vdW-DF2, optB88-vdW, BEEF-vdW, 2 runs (65 to 80 atoms): 445 to 460 s each on 32 vCPUs (AMD EPYC, Intel Xeon).", "single points in VASP, in r²SCAN+rVV10, 3 runs (50 to 80 atoms): 474 to 614 s each on 32 vCPUs (AMD EPYC).", "single points in VASP, in rev-vdW-DF2, with spin, 2 runs (65 to 80 atoms): 386 to 409 s each on 32 vCPUs (AMD EPYC).", "single points in VASP, in rev-vdW-DF2, optB88-vdW, BEEF-vdW (50 atoms): 717 s on 16 vCPUs (AMD EPYC).", "search over packings with the learned potential PET-MAD-S and D3 (65 atoms): 685 s on 16 vCPUs (AMD EPYC)."]}